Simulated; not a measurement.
{"formula": "RhPt3Al2", "space_group": "Pmc2_1", "property": "orbital make-up of the electronic states", "method": {"name": "r²SCAN, with Löwdin's projections of the states", "program": "our DFT code", "known_error": "In our tests on 61 crystals, our DFT code and VASP agreed within 0.05 eV on a centre and 1 point on a share nine times in ten, but another choice of orbitals often changes a share by 10 to 60% of itself, and typically moves a centre by 0.1 eV, or by 0.3 for an early metal's d and 0.7 for a metal's p."}, "notes": ["Our DFT code projects the states on free atoms' orbitals, made orthogonal by Löwdin's method, and our own script averages over energy, so counts and shares are approximate.", "A shell's centre is the mean energy of the middle 80% of its filled states, over all its element's atoms, and its marks are the means around their 10% and 90% points. Its count includes its share of the bonds, so a formally empty shell has one too.", "Energies are from the Fermi level, and states are counted down to −12 eV, or −17 for Al 3p. A shell may have gaps between its marks, so its centre is a mean and needn't be a level. Weight in a distant band can pull a mark far out, and the centre too.", "Densities of states are of both spins, and are converged to about 5%, except beside narrow peaks and in dips. Those at the Fermi level are averaged over about 0.1 eV, so beside a steep edge they take in its tail.", "The rest of the states lies in shells that aren't named, such as most elements' outer s, or in no orbital, as between the atoms. Most metals' empty p shells aren't projected on, so their neighbours' counts and shares take in part of that weight.", "These states are calculated without spin–orbit coupling, which would split Pt 5d."], "values": {"filled_shells": {"Rh 4d": {"electrons_per_atom": 8.4, "centre_eV": -2.43, "lower_mark_eV": -5.2, "upper_mark_eV": -0.6}, "Pt 5d": {"electrons_per_atom": 9.0, "centre_eV": -3.73, "lower_mark_eV": -6.1, "upper_mark_eV": -1.3}, "Al 3p": {"electrons_per_atom": 2.1, "centre_eV": -4.63, "lower_mark_eV": -7.9, "upper_mark_eV": -1.3}}, "states_at_the_fermi_level_per_eV_per_atom": 0.41, "mean_states_per_eV_per_atom_in_ranges_from_the_fermi_level": {"−1.5 to 0 eV": 0.77, "−0.3 to 0 eV": 0.58, "0 to 0.3 eV": 0.36, "0 to 1.5 eV": 0.3}, "shares_at_the_fermi_level_percent": {"Pt 5d": 40, "Rh 4d": 36, "Al 3p": 12, "the rest": 12}, "states_at_the_fermi_level_per_eV_per_atom_of_its_element": {"Rh 4d": 0.89, "Pt 5d": 0.33, "Al 3p": 0.15}}, "structure": {"cell": {"a": 4.073, "b": 7.835, "c": 5.381}, "sites": [["Rh", "2a", 0, 0.0341, 0], ["Pt", "2a", 0, 0.3163, 0.3729], ["Pt", "2b", 0.5, 0.1803, 0.7041], ["Pt", "2b", 0.5, 0.4635, 0.078], ["Al", "2a", 0, 0.3461, 0.8542], ["Al", "2b", 0.5, 0.143, 0.2268]], "relaxed_in": "r²SCAN", "starting_structure": "a guess, made by putting other elements into another crystal's structure, and relaxing or resizing it with learned potentials"}, "ground_state": {"method": "r²SCAN", "program": "our DFT code", "energy_above_hull_meV_per_atom": 10, "magnetic_order": "none"}, "notes_on_the_results": {"notes": ["Within 1.5 eV of the Fermi level the density of states, per eV and atom and averaged over about 0.1 eV, is highest (1.33) at the lower end of that range. Within 1.5 eV of the Fermi level it is lowest (0.15) at +1.10 eV."]}, "run_times": {"this_property": ["Our DFT code, r²SCAN single point with density of states (12 atoms, 315 k-points, 1,728-point k-mesh for the density of states): 33 s on 16 vCPUs (AMD EPYC)."]}}